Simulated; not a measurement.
{"property": "nucleation of a metal on a surface: a small cluster, flat against heaped", "metal": "Sb", "atoms": 4, "substrate": "bare TaC(100)", "series": ["Sb clusters on bare TaC(100), by the number of atoms", "Clusters of 4 atoms on bare TaC(100), by the metal", "Clusters of 4 Sb atoms, by the substrate"], "slab": "The slab was cut from the bulk crystal, with 4 atomic layers. The lowest 2 are held at the bulk's places. Its cell has 104 atoms. ", "method": "Plane-wave PAW DFT, with a dipole correction, a 3×3 k-mesh and 0.15 eV of Gaussian smearing, from which the energies are extrapolated to none. r²SCAN+rVV10 (cutoff 450 eV) chose the structures. RPBE (420 eV) and PBEsol (420 eV) relaxed those again wherever they give a value, with no wider search. All are on r²SCAN+rVV10's lattice. In the DFT code each final energy had a search for lower electronic states with collinear spins, which doesn't try every magnetic order. There is no spin–orbit, zero-point or thermal term, and no vibrations were calculated. The free atom is in each method's lowest state, which needn't be the real atom's.", "search": "The learned potentials PET-MAD-S v1.6.0 and PET-OMat-S v1.0.0 (with D3) and a third one relaxed 490 random, grown and altered starts, and any that split or came within 4.3 Å of its periodic image was dropped. r²SCAN+rVV10 at 450 eV on a 2×2 k-mesh shifted off Γ began to relax 19 of their low structures, and went on with 8, of which 3 had the full settings. A potential also chose some of the relaxations' steps, but every structure here ends on DFT's own forces (at most 0.06 eV/Å, or 0.08 in the other relaxed methods).", "definitions": "A cluster is heaped if an atom sits on top of others, or stands over 1.2 Å above one and clearly further from the slab, so an upright one counts. Any other is called flat, and can be tilted, puckered or even three-dimensional. Either may be a saddle. One under which a bond of the slab has parted counts apart, as reacted. Reactions, alloying and defects weren't searched for. But for their difference, the energies are of the lower of flat and heaped, and a positive binding is a gain.", "known_errors": "This method missed our own marks against measurements. In r²SCAN+rVV10, dimers' binding on metals had a median error of 47% (0.09 eV; always guessing the measured median gives 34%), too strong in 6 of 14, with the right sign in 10 of 11 changes over 0.1 eV. Lone atoms' binding, nearly all on metals, had a median error of 26% (0.53 eV; always guessing the measured median gives 15%), too strong in 21 of 26, with the right sign in 48 of 62 changes over 0.1 eV. Whether the flat cluster of six is the lower gave the observed wetting in 50 of 59 pairs, and wrongly said 'wets' in 9 and 'does not wet' in 0, while guessing that metals alone are wetted gets 50. No nitride, silica or passivated face was among these. A search of twice the effort from another seed, on 25 random pairs of this sort, ended over 0.1 eV lower for 8 of 129 structures and as much higher for 1 (by at most 1.2 eV, or 11% of that one's binding against free atoms). It found 6 forms that the first hadn't, and missed 3. With a denser mesh (and a metal one layer thicker) or a wider sheet, the binding per atom of 12 clusters of four against free atoms moved by at most 0.09 eV (2%). Heaped less flat moved by at most 0.11 eV (10% of its mean size), but for one case whose new search missed the lowest heap, by 2.0 eV.", "energies_eV": {"heaped less flat, for the whole cluster (positive if flat is lower)": {"r²SCAN+rVV10": 0.88, "RPBE": 0.72, "PBEsol": 0.75}, "binding per atom, against lone adatoms": {"r²SCAN+rVV10": -0.29, "RPBE": -0.15, "PBEsol": -0.31}, "binding of the last atom, against a lone adatom": {"r²SCAN+rVV10": -0.26, "RPBE": 0.17, "PBEsol": -0.57}, "binding per atom, against free atoms": {"r²SCAN+rVV10": 3.08, "RPBE": 2.47, "PBEsol": 3.29}, "binding against two clusters, of 2 and 2 atoms": {"r²SCAN+rVV10": 1.03, "RPBE": 0.98}}, "agreement_on_the_sign": {"heaped less flat, for the whole cluster (positive if flat is lower)": "all 3 methods agree", "binding per atom, against lone adatoms": "all 3 methods agree"}, "structures_in_r²SCAN+rVV10": {"surface_cell_ang": [[11.35, 0.0], [0.0, 11.35]], "flat": {"shape": "planar", "raised_atoms": 0, "distances_between_neighbours_ang": [2.85, 2.85, 2.85, 2.85], "each_atom's_nearest_in_the_slab_ang": ["Ta 3.00, Ta 3.02, C 3.24, C 3.25", "Ta 3.00, Ta 3.02, C 3.24, C 3.25", "Ta 3.00, Ta 3.02, C 3.24, C 3.25", "Ta 3.00, Ta 3.02, C 3.24, C 3.25"], "heights_over_the_clean_slab's_highest_atom_but_H_ang": [2.68, 2.68, 2.68, 2.68], "largest_move_of_a_slab_atom_but_H_ang": 0.61, "bader_charge_e": -0.81, "atoms'_Hirshfeld_moments_muB": [0.0, 0.0, 0.0, 0.0], "moment_of_the_cell_muB": 0.0, "work_function_eV": 4.19, "binding_within_the_cluster_lifted_off_and_frozen_eV": 7.12, "binding_of_that_frozen_cluster_to_the_slab_eV": 5.22, "distance_to_its_periodic_image_ang": 8.3, "atoms_from_its_middle_ang": ["Sb -1.12 -1.67 0.00", "Sb 1.67 -1.12 0.00", "Sb -1.67 1.12 0.00", "Sb 1.12 1.67 0.00"], "nearest_slab_atoms_ang": ["Ta 2.61 -1.74 -2.78", "Ta 1.74 2.61 -2.78", "Ta -1.74 -2.61 -2.78", "Ta -2.61 1.74 -2.78", "Ta 0.00 0.00 -2.26", "C 2.20 0.44 -2.80", "C -0.44 2.20 -2.80", "C -2.20 -0.44 -2.80", "C 0.44 -2.20 -2.80"]}, "heaped": {"shape": "three-dimensional", "raised_atoms": 1, "distances_between_neighbours_ang": [2.82, 2.83, 2.85, 2.97], "each_atom's_nearest_in_the_slab_ang": ["C 3.74", "C 2.22", "Ta 2.95", "Ta 2.95"], "heights_over_the_clean_slab's_highest_atom_but_H_ang": [3.54, 2.07, 2.86, 2.86], "largest_move_of_a_slab_atom_but_H_ang": 0.11, "bader_charge_e": -0.44, "atoms'_Hirshfeld_moments_muB": [0.0, 0.0, 0.0, 0.0], "moment_of_the_cell_muB": 0.0, "work_function_eV": 4.38, "binding_within_the_cluster_lifted_off_and_frozen_eV": 6.12, "binding_of_that_frozen_cluster_to_the_slab_eV": 5.34, "distance_to_its_periodic_image_ang": 6.7, "atoms_from_its_middle_ang": ["Sb -0.29 -0.44 0.71", "Sb -1.72 -2.59 -0.76", "Sb 2.19 0.73 0.03", "Sb -0.18 2.30 0.03"], "nearest_slab_atoms_ang": ["C -1.45 -2.17 -2.92", "Ta 2.48 0.87 -2.90", "Ta -0.15 2.63 -2.91", "Ta -3.72 -2.62 -2.97", "Ta -0.98 -4.45 -2.97", "C -3.21 -4.82 -2.85"]}}, "lone_adatom": {"binding_against_the_free_atom_eV": {"r²SCAN+rVV10": 3.37, "RPBE": 2.62, "PBEsol": 3.6}, "in_r²SCAN+rVV10": {"each_atom's_nearest_in_the_slab_ang": ["C 2.16"], "heights_over_the_clean_slab's_highest_atom_but_H_ang": [2.01], "largest_move_of_a_slab_atom_but_H_ang": 0.15, "bader_charge_e": -0.14, "atoms'_Hirshfeld_moments_muB": [0.0], "moment_of_the_cell_muB": 0.0, "work_function_eV": 3.81}}, "free_atom's_unpaired_electrons": {"r²SCAN+rVV10": 3.0, "RPBE": 3.0, "PBEsol": 3.0}, "clean_slab_in_r²SCAN+rVV10": {"work_function_eV": 3.57}, "other_runs": "Those of the lone adatom, the clean slab and the other references are in this pair's record of two atoms, and each smaller cluster's in its own.", "run_times": ["relaxations with a learned potential, and not DFT, 5 runs (108 atoms): 1 to 18 s each on one shared H100.", "search for a cluster's structures on the learned potential PET-MAD-S v1.6.0 (108 atoms): 395 s on 8 vCPUs (Intel Xeon).", "search for a cluster's structures on the learned potential PET-OMat-S v1.0.0 (108 atoms): 392 s on 8 vCPUs (Intel Xeon).", "r²SCAN+rVV10 points of a first look at a cluster, in the DFT code, 11 runs (108 atoms): 12 to 16 s each on one H100.", "r²SCAN+rVV10 points of a first look at a cluster (first steps chosen on PET-MAD-S v1.6.0, corrected to them), in the DFT code, 5 runs (108 atoms): 20 to 24 s each on one H100.", "r²SCAN+rVV10 points of a first look at a cluster (first steps chosen on PET-OMat-S v1.0.0, corrected to them), in the DFT code, 3 runs (108 atoms): 19 to 34 s each on one H100.", "r²SCAN+rVV10 points that relax a cluster (first steps chosen on PET-MAD-S v1.6.0, corrected to them), in the DFT code, 2 runs (108 atoms): 32 to 47 s each on one H100.", "r²SCAN+rVV10 points that relax a cluster, with the search for lower states, in the DFT code, 2 runs (108 atoms): 64 to 76 s each on one H100.", "r²SCAN+rVV10 points that relax a cluster, with the search for lower states (first steps chosen on PET-OMat-S v1.0.0, corrected to them), in the DFT code (108 atoms): 60 s on one H100.", "RPBE points that relax a cluster, with the search for lower states, in the DFT code (108 atoms): 32 s on one H100.", "PBEsol points that relax a cluster, with the search for lower states, in the DFT code (108 atoms): 34 s on one H100.", "r²SCAN+rVV10 single points of a cluster lifted off its slab, with the search for lower states, in the DFT code, 2 runs (4 atoms): 9 to 14 s each on one H100.", "RPBE points that relax a cluster, with the search for lower states (first steps chosen on PET-OMat-S v1.0.0, corrected to them), in the DFT code (108 atoms): 40 s on one H100.", "PBEsol points that relax a cluster, with the search for lower states (first steps chosen on PET-OMat-S v1.0.0, corrected to them), in the DFT code (108 atoms): 38 s on one H100."]}